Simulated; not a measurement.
{"material": "Pnma Sb₂S₃(100) on Im-3 IrP₃(110)", "family": "junctions of semiconductors and insulators", "design": {"substrate": "IrP3", "film": "Sb2S3", "fit": 1}, "method": "One abrupt interface between two stoichiometric slabs in vacuum, at 0 K, with the film strained to the substrate. Indices are on the axes of each space group's standard setting. Each crystal was relaxed beforehand in r²SCAN+rVV10 in VASP. The learned potential PET-MAD ranked its faces and endings, and with D3 chose the arrangement, and but for magnetic metals and some other magnets set the film's thinning and inner displacements and each slab's far face, which DFT holds as they are. r²SCAN+rVV10 in our DFT code (PAW, 480 eV, dipole correction) relaxed up to 6 Å on each side of the interface, and the same atoms of each slab alone, for up to three pairs of endings. The values are those of the pair with the highest work of separation less the cost of its two cuts, which is the potential's less what the bare slabs gain in DFT. Band edges are those of the unstrained bulk crystals in HSE06, plus any spin–orbit shift from r²SCAN in VASP, lined up by the atoms' potentials in each slab's middle, and followed to the interface along any field there.", "check_against_measurements": {"summary": "The valence offsets were compared with published measurements on 103 pairs, whatever face was measured, and the conduction offsets on 40, many of them derived from measured gaps. They were 0.91 and 0.93 eV off (root mean square). Half of the valence offsets were within 0.38 eV, but 19 missed by over 1 eV, and the worst by 3.9 eV. Sorted afterwards, those with a face that is said to be made neutral by a partly filled plane, or with a warning of a field, did no better than predicting no change, and those with a gap of over 6 eV were about 1.2 eV off. The work and the dipole are unchecked. About a fifth of the library was added after this comparison: most of its magnets, ordered alloys and semimetals, every crystal of over 24 atoms, and those with Pr, Nd or a noble gas.", "properties": {"valence offset": {"bar": "missed, with a mean error in a change of 0.92 eV, against a bar of 0.35 and 1.76 for predicting no change", "least_change_taken_as_resolved": "0.95 eV"}, "conduction offset": {"bar": "missed, with a mean error in a change of 0.70 eV, against a bar of 0.35 and 1.42 for predicting no change", "least_change_taken_as_resolved": "0.95 eV"}}}, "warnings": ["Nothing tests how far the two crystals would react in time, or whether this interface could be grown. Other faces, endings or oxygen contents can give very different values."], "caution": "Some of these results are doubtful; see the notes after them.", "substrate": {"formula": "IrP3", "space_group": "Im-3", "lattice_lengths_A": [8.019, 8.019, 8.019], "face": "(110)", "cells_in_the_ending": 1, "outer_planes_before_relaxing": "Ir, P₂ at 0.8 Å, P at 1.2 Å, P₂ at 2.0 Å (the cut goes through a plane of Ir₂, and leaves it partly filled, with Ir)", "on_the_relaxed_bare_face": "each element's outermost atom lies at a depth of 0.0 Å for Ir and 0.5 Å for P", "hse06_gap_eV": 0.7, "r2scan_rvv10_gap_without_spin_orbit_coupling_eV": 0.28, "spin_orbit_coupling_included": true, "bare_ionisation_energy_eV": 4.04, "bare_electron_affinity_eV": 3.35}, "film": {"formula": "Sb2S3", "space_group": "Pnma", "lattice_lengths_A": [11.443, 3.839, 11.22], "face": "(100)", "cells_in_the_ending": 1, "outer_planes_before_relaxing": "S, SbS at 0.8 Å, SbS at 1.9 Å, SbS at 2.8 Å", "on_the_relaxed_bare_face": "each element's outermost atom lies at a depth of 0.0 Å for S and 0.7 Å for Sb", "note": "The lattice lengths are the unstrained crystal's, and the bare levels the strained film's.", "hse06_gap_eV": 1.78, "r2scan_rvv10_gap_without_spin_orbit_coupling_eV": 1.47, "spin_orbit_coupling_included": true, "bare_ionisation_energy_eV": 5.83, "bare_electron_affinity_eV": 4.04}, "fit": "2 cells of Sb₂S₃(100) on 2 of IrP₃(110), with [010] along [001], in 91.0 Å² and 208 atoms; the film is strained by +4.5% and +1.1% in the plane and −1.9% along its normal", "values": {"valence_offset_eV": -1.45, "conduction_offset_eV": -0.36, "work_of_separation_J_per_m2": 1.07, "shortest_distance_across_A": 2.1, "interface_dipole_eV": 0.33, "alignment": "staggered (type II), with the lower conduction edge in Sb₂S₃ and the higher valence edge in IrP₃"}, "standard_errors": {}, "definitions": {"valence_offset_eV": "The film's valence edge less the substrate's.", "conduction_offset_eV": "The film's conduction edge less the substrate's.", "work_of_separation_J_per_m2": "The energy to part the interface into two relaxed slabs, with the film still strained.", "shortest_distance_across_A": "The shortest distance between an atom of the substrate and one of the film.", "interface_dipole_eV": "How far joining raises the film's levels against the substrate's, from where a common vacuum level puts them."}, "search": ["the learned potential PET-MAD, with D3's dispersion, relaxed 32 placings, and has a work of separation of 0.95 J/m² for this one", "IrP₃ ends, before relaxing and in one cell of its face, in Ir, P₂ at 0.8 Å, P at 1.2 Å, P₂ at 2.0 Å (the cut goes through a plane of Ir₂, and leaves it partly filled, with Ir)", "Sb₂S₃ ends, before relaxing and in one cell of its face, in S, SbS at 0.8 Å, SbS at 1.9 Å, SbS at 2.8 Å"], "other_endings": [], "bonding": "shortest distance across 2.10 Å (S–P, the film's atom first); contacts within 1.17 times their covalent radii and 0.7 Å of both atoms' shortest: S–P 2.2 per nm² at 2.10–2.15 Å, S–Ir 3.3 per nm² at 2.46–2.59 Å, Sb–P 2.2 per nm² at 2.57–2.58 Å, Sb–Ir 1.1 per nm² at 2.65 Å", "structure": {"cell_A": [[4.63, 6.548, 0.0], [-9.26, 6.548, 0.0], [0.0, 0.0, 60.48]], "symbols": "Ir P P P P P P Ir Ir P P P P P P Ir Ir P P P P P P Ir Ir P P P P P P Ir Ir P P P P P P Ir Ir P P P P P P Ir Ir P P P P P P Ir Ir P P P P P P Ir Ir P P P P P P Ir Ir P P P P P P Ir Ir P P P P P P Ir Ir P P P P P P Ir Ir P P P P P P Ir Ir P P P P P P Ir Ir P P P P P P Ir Ir P P P P P P Ir S Sb S S Sb Sb S S Sb S S Sb S S Sb Sb S S Sb S S Sb S S Sb Sb S S Sb S S Sb S S Sb Sb S S Sb S S Sb S S Sb Sb S S Sb S S Sb S S Sb Sb S S Sb S S Sb S S Sb Sb S S Sb S S Sb S S Sb Sb S S Sb S", "substrate_atoms": 128, "positions_from_the_learned_potential_A": [[-5.73, 6.61, 7.89], [-6.83, 8.45, 8.43], [-5.24, 9.95, 8.5], [0.11, 4.9, 8.82], [-4.56, 6.79, 9.7], [-3.48, 8.72, 9.7], [-1.26, 5.83, 10.36], [-5.73, 11.44, 10.45], [1.16, 1.66, 10.41], [1.38, 3.98, 10.49], [-4.71, 9.58, 11.36], [-6.0, 7.76, 11.31], [0.05, 4.88, 12.05], [0.03, 1.42, 12.48], [3.32, 6.04, 12.48], [-1.16, 3.27, 13.29], [-5.79, 6.55, 13.29], [-4.66, 11.69, 14.08], [-7.94, 7.05, 14.08], [-4.66, 8.21, 14.51], [0.03, 3.52, 15.3], [1.32, 5.34, 15.3], [-5.95, 9.12, 16.09], [1.16, 1.64, 16.13], [3.47, 4.91, 16.13], [-3.31, 7.25, 16.16], [-0.03, 6.3, 16.95], [-1.32, 4.48, 16.95], [-4.6, 8.16, 17.74], [2.35, 4.68, 18.17], [1.0, 2.78, 18.17], [-5.79, 6.55, 18.96], [-1.16, 3.27, 18.96], [-6.98, 8.41, 19.75], [-5.63, 10.32, 19.75], [-0.03, 4.93, 20.18], [-4.6, 6.8, 20.97], [-3.31, 8.62, 20.97], [-1.32, 5.84, 21.76], [3.47, 4.91, 21.8], [1.16, 1.64, 21.8], [1.32, 3.98, 21.84], [-4.66, 9.57, 22.62], [-5.95, 7.75, 22.62], [0.03, 4.89, 23.41], [0.03, 1.41, 23.84], [3.31, 6.05, 23.84], [-1.16, 3.27, 24.63], [-5.79, 6.55, 24.62], [-4.67, 11.68, 25.44], [-7.94, 7.05, 25.43], [-4.67, 8.22, 25.88], [0.02, 3.51, 26.65], [1.31, 5.33, 26.63], [-5.97, 9.16, 27.45], [-8.09, 8.19, 27.48], [3.45, 4.92, 27.5], [-3.3, 7.27, 27.56], [0.06, 6.25, 28.28], [-1.34, 4.5, 28.35], [-4.58, 8.31, 29.07], [2.17, 4.81, 29.54], [0.86, 2.81, 29.45], [-1.21, 3.18, 30.19], [1.21, 6.61, 7.89], [0.11, 8.45, 8.43], [-2.92, 3.4, 8.5], [-6.84, 4.9, 8.82], [2.38, 6.79, 9.7], [-1.16, 2.18, 9.7], [-8.21, 5.83, 10.36], [-3.42, 4.89, 10.45], [-1.16, 8.21, 10.41], [-5.57, 3.98, 10.49], [-2.39, 3.04, 11.36], [0.94, 7.76, 11.31], [-6.9, 4.88, 12.05], [-2.28, 7.97, 12.48], [-3.63, 6.04, 12.48], [-3.47, 9.82, 13.29], [1.16, 6.55, 13.29], [-2.35, 5.14, 14.08], [-1.0, 7.05, 14.08], [2.28, 8.21, 14.51], [-2.28, 10.07, 15.3], [-5.63, 5.34, 15.3], [1.0, 9.12, 16.09], [-1.16, 8.18, 16.13], [-3.47, 4.91, 16.13], [3.63, 7.25, 16.16], [-6.98, 6.3, 16.95], [-3.63, 11.03, 16.95], [-2.28, 1.62, 17.74], [-4.6, 4.68, 18.17], [-1.32, 9.32, 18.17], [1.16, 6.55, 18.96], [-3.47, 9.82, 18.96], [-0.03, 8.41, 19.75], [-3.31, 3.77, 19.75], [-6.98, 4.93, 20.18], [2.35, 6.8, 20.97], [-1.0, 2.07, 20.97], [-3.63, 12.39, 21.76], [-3.47, 4.91, 21.8], [-1.16, 8.18, 21.8], [-5.63, 3.98, 21.84], [-2.35, 3.02, 22.62], [1.0, 7.75, 22.62], [-2.28, 11.44, 23.41], [-2.28, 7.96, 23.84], [-3.63, 6.05, 23.84], [-3.48, 9.82, 24.64], [1.16, 6.54, 24.62], [-2.35, 5.14, 25.44], [-0.99, 7.04, 25.43], [2.26, 8.22, 25.81], [-2.27, 10.02, 26.62], [-5.61, 5.3, 26.53], [-3.66, 2.62, 27.36], [-1.15, 8.18, 27.47], [-3.51, 4.96, 27.48], [-1.03, 0.73, 27.5], [-6.84, 6.17, 28.17], [-3.63, 11.05, 28.26], [2.2, 8.22, 28.94], [-5.05, 4.87, 29.33], [-1.27, 9.45, 29.44], [-3.37, 9.98, 30.23], [0.5, 9.27, 52.59], [0.68, 6.71, 51.96], [-2.96, 9.27, 51.84], [3.36, 7.25, 50.91], [-0.93, 10.28, 50.7], [-5.25, 10.88, 50.06], [-0.01, 7.18, 49.68], [-3.05, 11.77, 49.06], [2.55, 7.82, 48.67], [2.82, 5.18, 48.04], [-0.73, 10.13, 47.0], [-3.29, 9.46, 46.39], [0.39, 6.89, 46.08], [-3.56, 12.14, 45.32], [0.56, 9.23, 45.03], [2.64, 5.27, 44.41], [-2.51, 8.92, 44.12], [2.8, 7.61, 43.36], [-2.76, 11.62, 43.06], [-5.34, 10.92, 42.44], [0.43, 9.3, 41.37], [0.71, 6.72, 40.76], [-3.0, 9.25, 40.46], [3.27, 7.28, 39.71], [-0.85, 10.19, 39.4], [-5.25, 10.88, 38.79], [-0.1, 7.23, 38.5], [-3.1, 11.81, 37.74], [2.47, 7.82, 37.45], [2.73, 5.23, 36.81], [-0.68, 9.96, 35.87], [-3.6, 9.4, 34.82], [0.19, 6.68, 34.83], [-3.77, 12.09, 33.74], [0.41, 9.06, 33.76], [3.12, 5.03, 33.32], [-2.63, 8.75, 32.61], [-1.92, 1.64, 31.99], [-6.78, 5.35, 31.54], [-5.6, 10.64, 31.01], [-1.81, 6.0, 52.59], [-1.63, 3.44, 51.96], [-5.28, 5.99, 51.84], [1.05, 3.97, 50.91], [-3.24, 7.01, 50.7], [-7.56, 7.61, 50.06], [-2.32, 3.91, 49.68], [-5.36, 8.5, 49.06], [0.24, 4.55, 48.67], [0.5, 1.91, 48.04], [-3.04, 6.86, 47.0], [-5.61, 6.19, 46.39], [-1.93, 3.62, 46.08], [-5.87, 8.86, 45.32], [-1.76, 5.96, 45.03], [0.32, 2.0, 44.41], [-4.82, 5.65, 44.12], [0.49, 4.34, 43.36], [-5.07, 8.34, 43.06], [-7.66, 7.65, 42.44], [-1.88, 6.03, 41.37], [-1.61, 3.45, 40.76], [-5.31, 5.98, 40.46], [0.96, 4.01, 39.71], [-3.17, 6.92, 39.4], [-7.57, 7.61, 38.79], [-2.41, 3.96, 38.5], [-5.41, 8.54, 37.74], [0.16, 4.54, 37.45], [0.41, 1.95, 36.81], [-3.29, 6.8, 35.71], [-5.53, 5.8, 35.26], [-2.06, 3.63, 34.88], [-6.06, 9.2, 34.15], [-1.82, 5.93, 33.63], [-0.21, 2.56, 33.46], [-4.71, 5.09, 32.96], [-0.12, 4.54, 31.95], [-5.5, 7.98, 31.54], [-7.94, 8.09, 31.07]], "relaxed_positions_A": [[-5.73, 6.61, 7.89], [-6.83, 8.45, 8.43], [-5.24, 9.95, 8.5], [0.11, 4.9, 8.82], [-4.56, 6.79, 9.7], [-3.48, 8.72, 9.7], [-1.26, 5.83, 10.36], [-5.73, 11.44, 10.45], [1.16, 1.66, 10.41], [1.38, 3.98, 10.49], [-4.71, 9.58, 11.36], [-6.0, 7.76, 11.31], [0.05, 4.88, 12.05], [0.03, 1.42, 12.48], [3.32, 6.04, 12.48], [-1.16, 3.27, 13.29], [-5.79, 6.55, 13.29], [-4.66, 11.69, 14.08], [-7.94, 7.05, 14.08], [-4.66, 8.21, 14.51], [0.03, 3.52, 15.3], [1.32, 5.34, 15.3], [-5.95, 9.12, 16.09], [1.16, 1.64, 16.13], [3.47, 4.91, 16.13], [-3.31, 7.25, 16.16], [-0.03, 6.3, 16.95], [-1.32, 4.48, 16.95], [-4.6, 8.16, 17.74], [2.35, 4.68, 18.17], [1.0, 2.78, 18.17], [-5.79, 6.55, 18.96], [-1.16, 3.27, 18.96], [-6.98, 8.41, 19.75], [-5.63, 10.32, 19.75], [-0.03, 4.93, 20.18], [-4.6, 6.8, 20.97], [-3.31, 8.62, 20.97], [-1.32, 5.84, 21.76], [3.47, 4.91, 21.8], [1.16, 1.64, 21.8], [1.32, 3.98, 21.84], [-4.66, 9.57, 22.62], [-5.95, 7.75, 22.62], [0.03, 4.89, 23.41], [0.03, 1.41, 23.84], [3.31, 6.05, 23.84], [-1.15, 3.27, 24.63], [-5.79, 6.55, 24.64], [-4.67, 11.68, 25.44], [-7.94, 7.05, 25.45], [-4.67, 8.2, 25.89], [0.04, 3.48, 26.64], [1.33, 5.31, 26.61], [-5.94, 9.12, 27.49], [-8.12, 8.16, 27.53], [3.45, 4.89, 27.47], [-3.33, 7.28, 27.57], [0.07, 6.25, 28.24], [-1.27, 4.48, 28.24], [-4.54, 8.33, 29.1], [2.19, 4.69, 29.54], [0.82, 2.7, 29.64], [-1.33, 3.29, 30.15], [1.21, 6.61, 7.89], [0.11, 8.45, 8.43], [-2.92, 3.4, 8.5], [-6.84, 4.9, 8.82], [2.38, 6.79, 9.7], [-1.16, 2.18, 9.7], [-8.21, 5.83, 10.36], [-3.42, 4.89, 10.45], [-1.16, 8.21, 10.41], [-5.57, 3.98, 10.49], [-2.39, 3.04, 11.36], [0.94, 7.76, 11.31], [-6.9, 4.88, 12.05], [-2.28, 7.97, 12.48], [-3.63, 6.04, 12.48], [-3.47, 9.82, 13.29], [1.16, 6.55, 13.29], [-2.35, 5.14, 14.08], [-1.0, 7.05, 14.08], [2.28, 8.21, 14.51], [-2.28, 10.07, 15.3], [-5.63, 5.34, 15.3], [1.0, 9.12, 16.09], [-1.16, 8.18, 16.13], [-3.47, 4.91, 16.13], [3.63, 7.25, 16.16], [-6.98, 6.3, 16.95], [-3.63, 11.03, 16.95], [-2.28, 1.62, 17.74], [-4.6, 4.68, 18.17], [-1.32, 9.32, 18.17], [1.16, 6.55, 18.96], [-3.47, 9.82, 18.96], [-0.03, 8.41, 19.75], [-3.31, 3.77, 19.75], [-6.98, 4.93, 20.18], [2.35, 6.8, 20.97], [-1.0, 2.07, 20.97], [-3.63, 12.39, 21.76], [-3.47, 4.91, 21.8], [-1.16, 8.18, 21.8], [-5.63, 3.98, 21.84], [-2.35, 3.02, 22.62], [1.0, 7.75, 22.62], [-2.28, 11.44, 23.41], [-2.28, 7.96, 23.84], [-3.63, 6.05, 23.84], [-3.47, 9.82, 24.64], [1.16, 6.54, 24.61], [-2.34, 5.15, 25.43], [-1.0, 7.03, 25.43], [2.28, 8.19, 25.83], [-2.24, 10.02, 26.62], [-5.58, 5.31, 26.64], [-3.65, 2.58, 27.36], [-1.13, 8.15, 27.47], [-3.44, 4.92, 27.47], [-1.06, 0.72, 27.52], [-6.97, 6.24, 28.19], [-3.61, 11.0, 28.19], [2.19, 8.19, 28.99], [-4.19, 4.24, 29.71], [-1.16, 9.2, 29.62], [-3.22, 10.07, 30.15], [0.15, 9.57, 52.65], [0.33, 7.01, 52.02], [-3.32, 9.57, 51.9], [3.0, 7.55, 50.97], [-1.29, 10.58, 50.76], [-5.61, 11.18, 50.12], [-0.37, 7.48, 49.74], [-3.4, 12.08, 49.12], [2.2, 8.12, 48.73], [2.46, 5.48, 48.1], [-1.09, 10.43, 47.06], [-3.65, 9.76, 46.45], [0.03, 7.2, 46.14], [-3.92, 12.44, 45.38], [0.2, 9.53, 45.09], [2.28, 5.57, 44.47], [-2.87, 9.22, 44.18], [2.44, 7.92, 43.42], [-3.11, 11.92, 43.12], [-5.7, 11.22, 42.5], [0.08, 9.6, 41.43], [0.35, 7.02, 40.82], [-3.35, 9.56, 40.52], [2.91, 7.59, 39.77], [-1.21, 10.5, 39.46], [-5.61, 11.19, 38.85], [-0.45, 7.53, 38.56], [-3.46, 12.11, 37.8], [2.11, 8.12, 37.51], [2.37, 5.53, 36.87], [-0.86, 10.4, 35.76], [-3.4, 10.09, 35.08], [0.17, 7.25, 34.63], [-3.91, 12.29, 33.92], [0.54, 9.41, 33.45], [3.04, 5.22, 33.37], [-2.71, 9.08, 32.87], [-1.98, 1.79, 32.1], [-6.22, 5.57, 30.57], [-5.49, 11.0, 30.99], [-2.17, 6.3, 52.65], [-1.99, 3.74, 52.02], [-5.64, 6.29, 51.9], [0.69, 4.27, 50.97], [-3.6, 7.31, 50.76], [-7.92, 7.91, 50.12], [-2.68, 4.21, 49.74], [-5.72, 8.8, 49.12], [-0.12, 4.85, 48.73], [0.14, 2.21, 48.1], [-3.4, 7.16, 47.06], [-5.97, 6.49, 46.45], [-2.28, 3.92, 46.14], [-6.23, 9.17, 45.38], [-2.12, 6.26, 45.09], [-0.03, 2.3, 44.47], [-5.18, 5.95, 44.18], [0.13, 4.64, 43.42], [-5.43, 8.64, 43.12], [-8.01, 7.95, 42.5], [-2.24, 6.33, 41.43], [-1.96, 3.75, 40.82], [-5.67, 6.28, 40.52], [0.6, 4.31, 39.77], [-3.53, 7.22, 39.46], [-7.93, 7.91, 38.85], [-2.77, 4.26, 38.56], [-5.77, 8.84, 37.8], [-0.2, 4.84, 37.51], [0.05, 2.25, 36.87], [-3.06, 7.07, 36.03], [-5.43, 6.37, 35.72], [-2.27, 3.84, 34.87], [-6.14, 9.41, 34.25], [-2.12, 6.56, 33.73], [-0.27, 3.0, 33.41], [-5.14, 6.08, 33.32], [-0.34, 4.84, 31.79], [-5.39, 8.29, 32.08], [-7.96, 8.17, 31.37]], "largest_force_eV_per_A": 0.044}, "notes_on_the_results": {"warnings": ["Alone, the slab of IrP₃ has states deep in its gap, as a face that isn't fully reconstructed does. Its bare levels, the dipole and the work may therefore be far from a real surface's, and so may the line-up where the crystals hardly bond.", "The joined cell has rearranged, moving an atom of Sb in Sb₂S₃ by 2.0 Å, and another search could end elsewhere.", "The crystals have begun to react or mix, and the values include that. These atoms have lost at least half of their shortest bonds to their own crystal, and are bonded to the other: 1 Sb of Sb₂S₃ (from S to P)."]}, "run_times": ["structure search with the learned potential PET-MAD and D3 (208 atoms): 511 s on 16 vCPUs (AMD EPYC).", "r²SCAN+rVV10 potentials and edges of a bulk crystal in our DFT code, 2 runs (16 to 20 atoms): 5 to 6 s each on 16 vCPUs (AMD EPYC).", "HSE06 band edges of a bulk crystal in our DFT code, 2 runs (16 to 20 atoms): 12 to 18 s each on 16 vCPUs (AMD EPYC).", "r²SCAN+rVV10 relaxation of a slab in our DFT code, 3 runs (80 to 208 atoms): 71 to 1,252 s each on 16 vCPUs (AMD EPYC).", "r²SCAN+rVV10 single point of a slab in our DFT code, 3 runs (80 to 208 atoms): 83 to 288 s each on 16 vCPUs (AMD EPYC, Intel Xeon)."]}